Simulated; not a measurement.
{"title": "Ordered monolayers of R–PO(OH)₂ (R = 1H,1H,2H,2H-perfluorohexyl) on bare wurtzite ZnO(10-10)", "method": "Plane-wave PAW DFT in VASP 6.6.1, at 0 K with no vibrations. rev-vdW-DF2 relaxed the structures, and r²SCAN+rVV10, optB88-vdW and BEEF-vdW are single points on those. The three vdW-DFs use VASP's recommended PAW datasets at 500 eV, and r²SCAN+rVV10 harder ones at 600 eV. The single points have real-space projectors, a dipole correction and on a metal a finer mesh of k-points than the relaxations. Smearing is Gaussian, of 0.15 eV on a metal and otherwise 0.03, and energies are extrapolated to none. At each density, rigid molecules with extended chains were packed from random starts, the learned potential PET-MAD-S with D3 relaxed and varied the best of those, and DFT relaxed the lowest few. The free molecule is the lowest of up to four conformers, with its chain extended. A second search on the potential began from the lowest arrangements of the heads and their protons that it had found with ethyl tails.", "known_errors": "This kind of calculation missed our marks against measured monolayers, each of which was compared at its measured density, or else at the one with the lowest energy per molecule. For 33 layers the change of work function was off by 0.5 to 0.6 eV (69 to 87%, by the functional), mostly too negative, which is about as poor as guessing one value. Only 8 of those were measured from a clean face, and there rev-vdW-DF2 was off by 0.4 eV (56%). The tilts of 22 were off by 23° (109%), mostly too large. The thicknesses of 13 were off by 18%, and the densities of 18 by 19%, both mostly too small. The energies are unchecked. A second, harder search of 55 random layers found a packing over 0.1 eV lower for 3 of them, by up to 0.3 eV (16%). It moved their changes of work function, which depend strongly on the packing, by about 0.14 eV (12%) on average, and by up to 1.6 eV. Finer k-points moved 16 layers' energies by at most 0.02 eV (0.3% on average). The layer is a perfect crystal with at most three molecules in its cell, on a flat face. So small a cell can space the heads unevenly, which overstates a layer's crowding. A real layer has disordered chains, domains and pinholes, and may rebuild the face, as thiolates do on Cu, Ag and Au by binding adatoms. The search started from the stated form of the head, with acidic protons free to move, so another form may be lower. No barrier to forming the layer, or to its falling apart, was calculated. The energies leave out the entropy that a gas loses on binding, and any solvent, so they don't by themselves say which density forms. ", "face": {"name": "bare wurtzite ZnO(10-10)", "made": "The slab was cut from the bulk crystal, with 4 bilayers, of which the lowest 2 are held. Its back is bare and relaxed. It keeps the lattice constants of r²SCAN+rVV10, and was relaxed again in each layer's own cell."}, "molecule": {"formula": "C₆H₆F₉O₃P", "smiles": "OP(=O)(O)CCC(F)(F)C(F)(F)C(F)(F)C(F)(F)F", "R": "1H,1H,2H,2H-perfluorohexyl"}, "equation": "R–PO(OH)₂ → RPO₃H* + H*", "notation": "* marks what is on the face, and a negative energy is downhill from the clean face and the gas. The H* is on one of the face's anions. A tilt is from the face's normal, and the thickness runs from the clean face's highest atom to each molecule's highest, both other than H, and is averaged over the cell's molecules. The change of work function is that of the vacuum level over the face, against that under the slab. It leaves out band bending.", "layers": [{"molecules_per_nm²": 2.98, "area_per_molecule_Å²": 33.5, "molecules_in_the_cell": 1, "k_points": "3×3", "energy_of_the_equation_per_molecule_eV": {"rev-vdW-DF2": -3.75, "r²SCAN+rVV10": -4.11, "optB88-vdW": -4.15, "BEEF-vdW": -3.51}, "energy_per_area_in_rev-vdW-DF2_eV_per_nm²": -11.2, "change_of_work_function_eV": {"rev-vdW-DF2": 0.88, "r²SCAN+rVV10": 0.98, "optB88-vdW": 0.89, "BEEF-vdW": 1.01}, "tilt_of_each_tail_degrees": [48], "thickness_Å": 9.3, "gauche_bonds_within_the_cell's_tails": 0, "each_molecule's_bonds_to_the_face_Å": ["O–Zn 1.94, O–Zn 1.99"], "packings_relaxed_with_the_potential": 239, "DFT's_other_packings_above_it_eV_per_molecule": [0.05, 0.15]}, {"molecules_per_nm²": 2.39, "area_per_molecule_Å²": 41.9, "molecules_in_the_cell": 2, "k_points": "1×3", "energy_of_the_equation_per_molecule_eV": {"rev-vdW-DF2": -3.69, "r²SCAN+rVV10": -4.06, "optB88-vdW": -4.07, "BEEF-vdW": -3.43}, "energy_per_area_in_rev-vdW-DF2_eV_per_nm²": -8.8, "change_of_work_function_eV": {"rev-vdW-DF2": 0.89, "r²SCAN+rVV10": 0.98, "optB88-vdW": 0.9, "BEEF-vdW": 0.99}, "tilt_of_each_tail_degrees": [52, 73], "thickness_Å": 7.9, "gauche_bonds_within_the_cell's_tails": 0, "each_molecule's_bonds_to_the_face_Å": ["O–Zn 1.93, O–Zn 1.99", "O–Zn 1.92, O–Zn 1.99"], "packings_relaxed_with_the_potential": 479, "DFT's_other_packings_above_it_eV_per_molecule": [0.02, 0.1]}, {"molecules_per_nm²": 1.99, "area_per_molecule_Å²": 50.3, "molecules_in_the_cell": 1, "k_points": "2×3", "energy_of_the_equation_per_molecule_eV": {"rev-vdW-DF2": -3.67, "r²SCAN+rVV10": -4.14, "optB88-vdW": -4.13, "BEEF-vdW": -3.29}, "energy_per_area_in_rev-vdW-DF2_eV_per_nm²": -7.3, "change_of_work_function_eV": {"rev-vdW-DF2": -0.18, "r²SCAN+rVV10": -0.12, "optB88-vdW": -0.18, "BEEF-vdW": -0.11}, "tilt_of_each_tail_degrees": [92], "thickness_Å": 5.9, "gauche_bonds_within_the_cell's_tails": 0, "each_molecule's_bonds_to_the_face_Å": ["O–Zn 1.94, O–Zn 1.99"], "packings_relaxed_with_the_potential": 240, "DFT's_other_packings_above_it_eV_per_molecule": [0.14]}], "between_the_densities": {"molecules_per_nm²_with_the_lowest_energy_per_molecule": {"rev-vdW-DF2": 2.98, "r²SCAN+rVV10": 1.99, "optB88-vdW": 2.98, "BEEF-vdW": 2.98}, "one_density_is_within_0.05_eV_of_the_lowest_in_every_method": true, "energy_of_each_added_molecule_eV": {"from 1.99 to 2.39 per nm²": {"rev-vdW-DF2": -3.8, "r²SCAN+rVV10": -3.7, "optB88-vdW": -3.8, "BEEF-vdW": -4.1}, "from 2.39 to 2.98 per nm²": {"rev-vdW-DF2": -4.0, "r²SCAN+rVV10": -4.3, "optB88-vdW": -4.5, "BEEF-vdW": -3.8}}, "note": "An added molecule's energy is a small difference between two layers, which magnifies their errors several times."}, "structure_of_one_layer": {"molecules_per_nm²": 2.98, "cell_Å": [[-3.226, 5.196, 0.0], [-3.226, -5.196, 0.0], [0.0, 0.0, 42.0]], "atoms_Å": ["Zn -4.84 0.16 1.34 held", "O -1.61 1.97 1.00 held", "Zn -3.23 2.58 1.82 held", "O -3.23 4.54 1.96 held", "Zn -3.23 5.18 3.88 held", "O -3.22 1.94 3.77 held", "Zn -1.61 2.56 4.68 held", "O -4.84 -0.67 4.76 held", "Zn -4.83 -0.03 6.65", "O -1.62 1.95 6.60", "Zn -3.22 2.52 7.62", "O -3.22 4.52 7.58", "Zn -3.31 5.17 9.43", "O -3.21 1.94 9.54", "Zn -4.84 -2.65 10.51", "O -4.84 -0.65 10.36", "Zn -1.62 0.16 1.34 held", "O -4.84 1.97 1.00 held", "Zn -3.23 -2.62 1.82 held", "O -3.23 -0.66 1.96 held", "Zn -3.23 -0.02 3.88 held", "O -3.22 -3.26 3.77 held", "Zn -4.84 2.56 4.68 held", "O -1.61 -0.67 4.76 held", "Zn -1.61 -0.03 6.64", "O -4.83 1.95 6.60", "Zn -3.23 -2.62 7.56", "O -3.22 -0.63 7.62", "Zn -3.12 -0.04 9.52", "O -3.27 -3.25 9.43", "Zn -1.66 -2.67 10.48", "O -1.58 -0.72 10.50", "O -7.56 2.37 12.39", "P -6.55 1.31 12.86", "O -7.16 -0.14 12.81", "O -5.22 1.36 12.06", "C -6.12 1.61 14.58", "C -5.10 0.57 15.09", "C -4.31 1.14 16.25", "F -3.57 2.23 15.82", "F -5.16 1.60 17.24", "C -3.32 0.13 16.90", "F -4.04 -0.97 17.30", "F -2.45 -0.28 15.91", "C -2.48 0.64 18.11", "F -1.70 1.69 17.69", "F -3.31 1.06 19.09", "C -1.51 -0.41 18.75", "F -0.82 0.20 19.74", "F -2.19 -1.45 19.28", "F -0.62 -0.88 17.84", "H -4.90 -0.16 11.23", "H -5.69 2.62 14.60", "H -7.04 1.62 15.20", "H -5.61 -0.35 15.42", "H -4.38 0.31 14.31", "H -7.60 -0.38 11.87"]}, "run_times": ["rev-vdW-DF2 relaxation of a molecule in VASP, with the learned potential PET-MAD-S choosing the steps, 4 runs (25 atoms): 534 to 1,368 s each on 32 vCPUs (AMD EPYC, Intel Xeon).", "single points of a molecule in VASP, in rev-vdW-DF2, optB88-vdW, BEEF-vdW (25 atoms): 725 s on 32 vCPUs (AMD EPYC).", "single points of a molecule in VASP, in r²SCAN+rVV10 (25 atoms): 370 s on 32 vCPUs (AMD EPYC).", "search over packings with the learned potential PET-MAD-S and D3, 20 runs (45 to 73 atoms): 221 to 408 s each on 16 vCPUs (AMD EPYC, Intel Xeon).", "rev-vdW-DF2 relaxation in VASP, with the learned potential PET-MAD-S choosing the steps, 11 runs (57 to 130 atoms): 294 to 4,035 s each on 32 vCPUs (AMD EPYC, Intel Xeon).", "rev-vdW-DF2 relaxation in VASP, with the learned potential PET-MAD-S choosing the steps, 6 runs (32 to 48 atoms): 331 to 839 s each on 16 vCPUs (AMD EPYC).", "single points in VASP, in rev-vdW-DF2, optB88-vdW, BEEF-vdW, 4 runs (57 to 130 atoms): 1,069 to 2,375 s each on 32 vCPUs (AMD EPYC, Intel Xeon).", "single points in VASP, in r²SCAN+rVV10, 6 runs (32 to 130 atoms): 625 to 2,701 s each on 32 vCPUs (AMD EPYC, Intel Xeon).", "single points in VASP, in rev-vdW-DF2, with spin, 3 runs (57 to 130 atoms): 464 to 1,867 s each on 32 vCPUs (AMD EPYC, Intel Xeon).", "single points in VASP, in rev-vdW-DF2, optB88-vdW, BEEF-vdW, 2 runs (32 to 48 atoms): 1,223 to 1,798 s each on 16 vCPUs (AMD EPYC).", "search over packings with the learned potential PET-MAD-S and D3, 10 runs (106 to 130 atoms): 720 to 1,516 s each on 32 vCPUs (AMD EPYC, Intel Xeon)."]}